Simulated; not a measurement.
{"series": "Adsorption of SiH2Cl2 on rutile SnO₂(110)", "what_changes": "how the surface is ended", "about": "These values are gathered from the members' own records, and the series may have further members that aren't given here. A pair of members is compared in the methods that have both. The methods disagree on it if two put it in opposite orders, each by more than any stated margin, and it's otherwise too close to tell if one is within that margin. Signs are counted likewise. A percentage is null where the mean size is within the margin. Agreement between methods doesn't show that they're right.", "quantities": [{"quantity": "adsorption energy, in eV", "methods_and_checks": ["Plane-wave PAW DFT, with one adsorbate in a periodic slab's cell. A learned potential proposed the poses, r²SCAN+rVV10 relaxed the best, and the other functionals took its lowest structure, which they relaxed again on metals and left as it was elsewhere, so another form may be lower in them. Each value is for the lowest structure found in which the adsorbate stays whole, counted from the clean slab and the free adsorbate, and is negative for binding. A member that reacted in every start, or in effect in its lowest structure, is missing. Reactions weren't searched for and no barrier was calculated, so a member with no remark on a lower product may be only metastable too. Members can also differ in their cell, as each one's coverage shows, and unlike surfaces in their slab's thickness and in how fully they're ended."], "members": [{"member": "bare rutile SnO₂(110)", "note": "0.8 per nm²; Cl partly bonded to the surface's Sn at 2.83 Å; the search also met a lower product of a reaction, at -3.48 eV in r²SCAN+rVV10; that product may have a partly filled band, so its energy may depend more than usual on the coverage; its class is unchecked against measurements; its own record has a doubt", "r²SCAN+rVV10": -1.15, "rev-vdW-DF2": -0.91, "RPBE-D3": -0.73, "HSE06-D3": -1.22, "ωB97M-V": -1.25}, {"member": "fluorinated rutile SnO₂(110), with 4.7 terminal F and 4.7 bridging F per nm²", "note": "0.8 per nm²; no bond to the surface; the search also met a lower product of a reaction, at -1.73 eV in r²SCAN+rVV10; that product may have a partly filled band, so its energy may depend more than usual on the coverage; its class is unchecked against measurements; its own record has a doubt", "r²SCAN+rVV10": -0.37, "rev-vdW-DF2": -0.3, "RPBE-D3": -0.28, "HSE06-D3": -0.42, "ωB97M-V": -0.39}, {"member": "hydroxylated rutile SnO₂(110), with 4.7 terminal OH and 4.7 bridging OH per nm²", "note": "0.8 per nm²; no bond to the surface; its class is unchecked against measurements", "r²SCAN+rVV10": -0.44, "rev-vdW-DF2": -0.35, "RPBE-D3": -0.38, "HSE06-D3": -0.52, "ωB97M-V": -0.47}], "agreement": {"margin": 0.05, "all methods": {"on_each_member's_sign": {"agree": 3, "disagree": 0}, "on_each_pair's_order": {"agree": 2, "disagree": 0, "too_close_to_tell": 1}}, "rev-vdW-DF2 against r²SCAN+rVV10": {"on_each_member's_sign": {"agree": 3, "disagree": 0}, "on_each_pair's_order": {"agree": 2, "disagree": 0, "too_close_to_tell": 1}, "mean_difference": 0.133, "mean_absolute_difference_as_percent_of_the_mean_size": 20.4, "mean_absolute_difference_in_changes_between_members_as_percent_of_their_mean_size": 21.8}, "RPBE-D3 against r²SCAN+rVV10": {"on_each_member's_sign": {"agree": 3, "disagree": 0}, "on_each_pair's_order": {"agree": 3, "disagree": 0}, "mean_difference": 0.19, "mean_absolute_difference_as_percent_of_the_mean_size": 29.1, "mean_absolute_difference_in_changes_between_members_as_percent_of_their_mean_size": 46.2}, "HSE06-D3 against r²SCAN+rVV10": {"on_each_member's_sign": {"agree": 3, "disagree": 0}, "on_each_pair's_order": {"agree": 3, "disagree": 0}, "mean_difference": -0.0667, "mean_absolute_difference_as_percent_of_the_mean_size": 10.2, "mean_absolute_difference_in_changes_between_members_as_percent_of_their_mean_size": 3.8}, "ωB97M-V against r²SCAN+rVV10": {"on_each_member's_sign": {"agree": 3, "disagree": 0}, "on_each_pair's_order": {"agree": 3, "disagree": 0}, "mean_difference": -0.05, "mean_absolute_difference_as_percent_of_the_mean_size": 7.7, "mean_absolute_difference_in_changes_between_members_as_percent_of_their_mean_size": 10.3}}}]}